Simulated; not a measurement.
{"property": "nucleation of a metal on a surface: a small cluster, flat against heaped", "metal": "Ag", "atoms": 4, "substrate": "Ti(0001)", "series": ["Ag clusters on Ti(0001), by the number of atoms", "Clusters of 4 atoms on Ti(0001), by the metal", "Clusters of 4 Ag atoms, by the substrate"], "slab": "The slab was cut from the bulk crystal, and its lowest 32 atoms are held. Its cell has 64 atoms.", "method": "Plane-wave PAW DFT, with a dipole correction, a 3×3 k-mesh and 0.15 eV of Gaussian smearing, from which the energies are extrapolated to none. PBEsol (cutoff 420 eV) chose the structures. r²SCAN+rVV10 (450 eV) and RPBE (420 eV) relaxed those again wherever they give a value, with no wider search. Each of these has its own lattice constant, with r²SCAN+rVV10's c/a. In the DFT code each final energy had a search for lower electronic states with collinear spins, which doesn't try every magnetic order. There is no spin–orbit, zero-point or thermal term, and no vibrations were calculated. The free atom is in each method's lowest state, which needn't be the real atom's.", "search": "The learned potentials PET-MAD-S v1.6.0 and PET-OMat-S v1.0.0 (with D3) relaxed 200 random, grown and altered starts, and any that split or came within 4.3 Å of its periodic image was dropped. PBEsol at 420 eV on a 2×2 k-mesh shifted off Γ began to relax 16 of their low structures, and went on with 8, of which 4 had the full settings. A potential also chose some of the relaxations' steps, but every structure here ends on DFT's own forces (at most 0.06 eV/Å, or 0.08 in the other relaxed methods).", "definitions": "A cluster is heaped if an atom sits on top of others, or stands over 1.2 Å above one and clearly further from the slab, so an upright one counts. Any other is called flat, and can be tilted, puckered or even three-dimensional. Either may be a saddle. One under which a bond of the slab has parted counts apart, as reacted. Reactions, alloying and defects weren't searched for. But for their difference, the energies are of the lower of flat and heaped, and a positive binding is a gain.", "known_errors": "This method missed our own marks against measurements. In r²SCAN+rVV10, dimers' binding on metals had a median error of 47% (0.09 eV; always guessing the measured median gives 34%), too strong in 6 of 14, with the right sign in 10 of 11 changes over 0.1 eV. Lone atoms' binding, nearly all on metals, had a median error of 26% (0.53 eV; always guessing the measured median gives 15%), too strong in 21 of 26, with the right sign in 48 of 62 changes over 0.1 eV. Whether the flat cluster of six is the lower gave the observed wetting in 50 of 59 pairs, and wrongly said 'wets' in 9 and 'does not wet' in 0, while guessing that metals alone are wetted gets 50. No nitride, silica or passivated face was among these. A search of twice the effort from another seed, on 25 random pairs of this sort, ended over 0.1 eV lower for 8 of 129 structures and as much higher for 1 (by at most 1.2 eV, or 11% of that one's binding against free atoms). It found 6 forms that the first hadn't, and missed 3. With a denser mesh (and a metal one layer thicker) or a wider sheet, the binding per atom of 12 clusters of four against free atoms moved by at most 0.09 eV (2%). Heaped less flat moved by at most 0.11 eV (10% of its mean size), but for one case whose new search missed the lowest heap, by 2.0 eV.", "doubts": ["Some of these results are doubtful; see the notes after them."], "energies_eV": {"heaped less flat, for the whole cluster (positive if flat is lower)": {"PBEsol": 1.35, "r²SCAN+rVV10": 1.12, "RPBE": 1.01}, "binding per atom, against lone adatoms": {"PBEsol": 0.08, "r²SCAN+rVV10": 0.19, "RPBE": 0.04}, "binding of the last atom, against a lone adatom": {"PBEsol": 0.11, "r²SCAN+rVV10": 0.25, "RPBE": 0.0}, "energy per atom over the bulk metal": {"PBEsol": -0.28, "r²SCAN+rVV10": -0.03, "RPBE": -0.43}, "binding per atom, against free atoms": {"PBEsol": 3.37, "r²SCAN+rVV10": 3.2, "RPBE": 2.45}, "binding against two clusters, of 2 and 2 atoms": {"PBEsol": 0.16, "r²SCAN+rVV10": 0.22, "RPBE": -0.04}}, "agreement_on_the_sign": {"heaped less flat, for the whole cluster (positive if flat is lower)": "all 3 methods agree", "binding per atom, against lone adatoms": "too close to tell, as a value is within 0.04 eV of zero"}, "structures_in_PBEsol": {"surface_cell_ang": [[11.6, 0.0], [5.8, 10.05]], "flat": {"shape": "planar", "raised_atoms": 0, "distances_between_neighbours_ang": [2.85, 2.85, 2.88, 2.9], "each_atom's_nearest_in_the_slab_ang": ["Ti 2.63, Ti 2.72", "Ti 2.66, Ti 2.68", "Ti 2.65, Ti 2.75", "Ti 2.67, Ti 2.71, Ti 2.74"], "heights_over_the_clean_slab's_highest_atom_but_H_ang": [2.07, 2.11, 2.17, 2.01], "largest_move_of_a_slab_atom_but_H_ang": 0.25, "atoms'_Hirshfeld_moments_muB": [0.0, 0.0, 0.0, 0.0], "moment_of_the_cell_muB": 12.3, "work_function_eV": 4.1, "binding_within_the_cluster_lifted_off_and_frozen_eV": 4.54, "binding_of_that_frozen_cluster_to_the_slab_eV": 8.94, "distance_to_its_periodic_image_ang": 6.4, "atoms_from_its_middle_ang": ["Ag 0.48 -2.46 -0.02", "Ag -2.04 -1.08 0.02", "Ag 0.45 0.39 0.08", "Ag 1.11 3.16 -0.08"], "nearest_slab_atoms_ang": ["Ti 1.08 -3.63 -2.30", "Ti 1.05 1.57 -2.22", "Ti -3.48 -1.00 -2.22", "Ti -0.44 -1.00 -2.12", "Ti 2.55 4.16 -2.15", "Ti -0.49 4.05 -2.11", "Ti 2.37 -1.01 -1.94", "Ti -1.82 -3.45 -1.93", "Ti -1.86 1.43 -1.92"]}, "heaped": {"shape": "three-dimensional", "raised_atoms": 1, "distances_between_neighbours_ang": [2.73, 2.73, 2.73, 2.95, 2.96, 2.96], "each_atom's_nearest_in_the_slab_ang": ["Ti 2.72, Ti 2.75, Ti 2.75", "Ti 2.73, Ti 2.75, Ti 2.75", "Ti 4.25", "Ti 2.73, Ti 2.75, Ti 2.75"], "heights_over_the_clean_slab's_highest_atom_but_H_ang": [2.14, 2.14, 4.27, 2.14], "largest_move_of_a_slab_atom_but_H_ang": 0.09, "atoms'_Hirshfeld_moments_muB": [0.0, 0.0, 0.0, 0.0], "moment_of_the_cell_muB": 13.5, "work_function_eV": 4.27, "binding_within_the_cluster_lifted_off_and_frozen_eV": 4.25, "binding_of_that_frozen_cluster_to_the_slab_eV": 7.88, "distance_to_its_periodic_image_ang": 8.6, "atoms_from_its_middle_ang": ["Ag 0.00 1.71 -0.53", "Ag -1.48 -0.85 -0.53", "Ag 0.00 0.00 1.60", "Ag 1.48 -0.85 -0.53"], "nearest_slab_atoms_ang": ["Ti 0.00 0.00 -2.66", "Ti -1.45 -2.54 -2.70", "Ti 1.45 -2.54 -2.70", "Ti -2.93 0.02 -2.70", "Ti 2.93 0.02 -2.70", "Ti 1.48 2.54 -2.70", "Ti -1.48 2.54 -2.70"]}}, "lone_adatom": {"binding_against_the_free_atom_eV": {"PBEsol": 3.29, "r²SCAN+rVV10": 3.02, "RPBE": 2.4}, "in_PBEsol": {"each_atom's_nearest_in_the_slab_ang": ["Ti 2.68, Ti 2.69, Ti 2.71"], "heights_over_the_clean_slab's_highest_atom_but_H_ang": [2.01], "largest_move_of_a_slab_atom_but_H_ang": 0.1, "atoms'_Hirshfeld_moments_muB": [0.0], "moment_of_the_cell_muB": 14.9, "work_function_eV": 4.34}}, "free_atom's_unpaired_electrons": {"PBEsol": 1.0, "r²SCAN+rVV10": 1.0, "RPBE": 1.0}, "bulk_metal_cohesive_energy_eV": {"PBEsol": 3.09, "r²SCAN+rVV10": 3.17, "RPBE": 2.02}, "clean_slab_in_PBEsol": {"work_function_eV": 4.47}, "other_runs": "Those of the lone adatom, the clean slab and the other references are in this pair's record of two atoms, and each smaller cluster's in its own.", "notes_on_the_results": {"doubts": ["With 4 Ag a learned potential gave a lower structure that came too near its periodic image, such as an endless chain, so a larger cell may hold a lower and longer shape.", "The program questioned the state or energy of the lone adatom in PBEsol (unconfirmed_state), the flat cluster of 3 in PBEsol (unconfirmed_state), the flat cluster in PBEsol (unconfirmed_state), the heaped cluster in PBEsol (unconfirmed_state) and the clean slab in PBEsol (unconfirmed_state).", "The clean slab is magnetic in PBEsol, r²SCAN+rVV10 and RPBE, which may be an artefact, and the energies there include whatever of that magnetism the metal quenches."]}, "run_times": ["search for a cluster's structures on the learned potential PET-MAD-S v1.6.0 (68 atoms): 289 s on 8 vCPUs (Intel Xeon).", "search for a cluster's structures on the learned potential PET-OMat-S v1.0.0 (68 atoms): 244 s on 8 vCPUs (AMD EPYC).", "PBEsol points of a first look at a cluster (first steps chosen on PET-MAD-S v1.6.0, corrected to them), in the DFT code, 8 runs (68 atoms): 205 to 716 s each on 8 vCPUs (AMD EPYC, Intel Xeon).", "PBEsol points of a first look at a cluster (first steps chosen on PET-OMat-S v1.0.0, corrected to them), in the DFT code, 8 runs (68 atoms): 182 to 595 s each on 8 vCPUs (AMD EPYC, Intel Xeon).", "PBEsol points that relax a cluster, with the search for lower states (first steps chosen on PET-MAD-S v1.6.0, corrected to them), in the DFT code, 3 runs (68 atoms): 1,004 to 2,025 s each on 16 vCPUs (AMD EPYC, Intel Xeon).", "PBEsol points that relax a cluster, with the search for lower states (first steps chosen on PET-OMat-S v1.0.0, corrected to them), in the DFT code (68 atoms): 2,687 s on 16 vCPUs (AMD EPYC 9755).", "r²SCAN+rVV10 points that relax a cluster, with the search for lower states (first steps chosen on PET-MAD-S v1.6.0, corrected to them), in the DFT code (68 atoms): 987 s on 16 vCPUs (Intel Xeon).", "RPBE points that relax a cluster, with the search for lower states (first steps chosen on PET-MAD-S v1.6.0, corrected to them), in the DFT code (68 atoms): 691 s on 16 vCPUs (Intel Xeon).", "PBEsol single points of a cluster lifted off its slab, with the search for lower states, in the DFT code, 2 runs (4 atoms): 12 to 37 s each on 8 vCPUs (AMD EPYC 9755).", "r²SCAN+rVV10 points that relax a cluster, with the search for lower states (first steps chosen on PET-OMat-S v1.0.0, corrected to them), in the DFT code (68 atoms): 1,244 s on 16 vCPUs (AMD EPYC 9755).", "RPBE points that relax a cluster, with the search for lower states (first steps chosen on PET-OMat-S v1.0.0, corrected to them), in the DFT code (68 atoms): 531 s on 16 vCPUs (Intel Xeon)."]}